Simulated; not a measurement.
{"formula": "SrYCuS3", "space_group": "Pnma", "property": "effective masses", "method": {"name": "r²SCAN without spin–orbit coupling or phonons, as the bare bands' conductivity masses, averaged over each edge's carriers at 300 K", "program": "The DFT code and BoltzTraP2 26.3.1", "known_error": "In our tests against HSE06 with spin–orbit coupling, r²SCAN's mean masses were 8% off for the electrons of 12 semiconductors and 13% off for the holes of nine, which were mostly too light."}, "notes": ["A carrier's mass is the harmonic mean over directions.", "The distance to the next band is the least at one k-point, among the states within 0.1 eV of the edge.", "The remaining notes are on the crystal's structure and ground state.", "r²SCAN puts Cu's and Ag's filled d levels too high, so such a compound's gap is typically 0.6 to 1.1 eV too narrow, and can close."], "values": {"electron_mass_mₑ": 0.65, "electron_masses_by_direction_mₑ": {"along b": 0.38, "along c": 0.95, "along a": 1.1}, "electron_density_of_states_mass_mₑ": 0.72, "effective_density_of_conduction_states_at_300_K_per_cm3": 1.5e+19, "conduction_bottom_at": "Γ", "distance_to_the_next_conduction_band_eV": 0.29, "hole_mass_mₑ": 1.1, "hole_masses_by_direction_mₑ": {"along b": 0.57, "along a": 1.6, "along c": 3.3}, "hole_density_of_states_mass_mₑ": 1.3, "effective_density_of_valence_states_at_300_K_per_cm3": 3.9e+19, "valence_top_at": "Γ", "distance_to_the_next_valence_band_eV": 0.0}, "structure": {"cell": {"a": 10.267, "b": 3.932, "c": 12.987}, "sites": [["Sr", "4c", 0.2247, 0.25, 0.0018], ["Y", "4c", 0.4832, 0.25, 0.7584], ["Cu", "4c", 0.2659, 0.25, 0.2767], ["S", "4c", 0.0921, 0.25, 0.3903], ["S", "4c", 0.237, 0.25, 0.6741], ["S", "4c", 0.4495, 0.25, 0.3812]], "relaxed_in": "r²SCAN", "starting_structure": "a guess, made by putting other elements into another crystal's structure, and relaxing or resizing it with learned potentials"}, "ground_state": {"method": "r²SCAN", "program": "dft", "energy_above_hull_meV_per_atom": 0, "magnetic_order": "none"}, "run_times": {"this_property": ["r²SCAN single point with band energies, 6 runs (24 atoms, 20 k-points): from 13 s (bands at 28 k-points) to 62 s (bands at 320 k-points) on 16 vCPUs (AMD EPYC), summing to 3.6 min.", "BoltzTraP2, band interpolation and Boltzmann transport (24 atoms, 10 bands, 405 irreducible k-points): 14 s on 4 vCPUs (AMD EPYC).", "Together these used 59 vCPU-minutes."]}}